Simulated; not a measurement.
{"formula": "WPd5Pt6", "space_group": "Immm", "property": "orbital make-up of the electronic states", "method": {"name": "r²SCAN, with Löwdin's projections of the states", "program": "our DFT code", "known_error": "In our tests on 61 crystals, our DFT code and VASP agreed within 0.05 eV on a centre and 1 point on a share nine times in ten, but another choice of orbitals often changes a share by 10 to 60% of itself, and typically moves a centre by 0.1 eV, or by 0.3 for an early metal's d and 0.7 for a metal's p."}, "notes": ["Our DFT code projects the states on free atoms' orbitals, made orthogonal by Löwdin's method, and our own script averages over energy, so counts and shares are approximate.", "A shell's centre is the mean energy of the middle 80% of its filled states, over all its element's atoms, and its marks are the means around their 10% and 90% points. Its count includes its share of the bonds, so a formally empty shell has one too.", "Energies are from the Fermi level, and states are counted down to −12 eV, or −17 for W 5d. A shell may have gaps between its marks, so its centre is a mean and needn't be a level. Weight in a distant band can pull a mark far out, and the centre too.", "Densities of states are of both spins, and are converged to about 5%, except beside narrow peaks and in dips. Those at the Fermi level are averaged over about 0.1 eV, so beside a steep edge they take in its tail.", "The rest of the states lies in shells that aren't named, such as most elements' outer s, or in no orbital, as between the atoms. Most metals' empty p shells aren't projected on, so their neighbours' counts and shares take in part of that weight.", "These states are calculated without spin–orbit coupling, which would split Pt 5d and W 5d."], "structure": {"cell": {"a": 3.905, "b": 7.882, "c": 11.741}, "sites": [["W", "2a", 0, 0, 0], ["Pd", "2d", 0.5, 0, 0.5], ["Pd", "4i", 0, 0, 0.3356], ["Pd", "4j", 0.5, 0, 0.1651], ["Pt", "4h", 0, 0.26, 0.5], ["Pt", "8l", 0, 0.2451, 0.1646]], "relaxed_in": "r²SCAN", "starting_structure": "a guess, made by putting other elements into another crystal's structure, and relaxing or resizing it with learned potentials"}, "values": {"filled_shells": {"W 5d": {"electrons_per_atom": 4.6, "centre_eV": -3.86, "lower_mark_eV": -6.3, "upper_mark_eV": -0.9}, "Pd 4d": {"electrons_per_atom": 9.2, "centre_eV": -2.86, "lower_mark_eV": -5.5, "upper_mark_eV": -0.6}, "Pt 5d": {"electrons_per_atom": 8.9, "centre_eV": -3.43, "lower_mark_eV": -5.8, "upper_mark_eV": -0.8}}, "states_at_the_fermi_level_per_eV_per_atom": 1.06, "mean_states_per_eV_per_atom_in_ranges_from_the_fermi_level": {"−1.5 to 0 eV": 1.3, "−0.3 to 0 eV": 1.38, "0 to 0.3 eV": 0.74, "0 to 1.5 eV": 0.62}, "shares_at_the_fermi_level_percent": {"Pt 5d": 46, "Pd 4d": 40, "W 5d": 6, "the rest": 8}, "states_at_the_fermi_level_per_eV_per_atom_of_its_element": {"W 5d": 0.7, "Pd 4d": 1.01, "Pt 5d": 0.98}}, "ground_state": {"method": "r²SCAN", "program": "our DFT code", "energy_above_hull_meV_per_atom": 0, "magnetic_order": "none"}, "notes_on_the_results": {"notes": ["Within 1.5 eV of the Fermi level the density of states, per eV and atom and averaged over about 0.1 eV, is highest (1.44) at −0.20 eV. Within 1.5 eV of the Fermi level it is lowest (0.43) at +0.90 eV."]}, "run_times": {"this_property": ["Our DFT code, r²SCAN single point with density of states (12 atoms, 10×10×10 k-mesh, 19×19×19 k-mesh for the density of states): 3.0 min on 16 vCPUs (Intel Xeon)."]}}